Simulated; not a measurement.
{"formula": "Gd6RuSi2S14", "space_group": "P3", "property": "orbital make-up of the electronic states", "method": {"name": "r²SCAN, with Löwdin's projections of the states", "program": "our DFT code", "known_error": "In our tests on 61 crystals, our DFT code and VASP agreed within 0.05 eV on a centre and 1 point on a share nine times in ten, but another choice of orbitals often changes a share by 10 to 60% of itself, and typically moves a centre by 0.1 eV, or by 0.3 for an early metal's d and 0.7 for a metal's p."}, "notes": ["Our DFT code projects the states on free atoms' orbitals, made orthogonal by Löwdin's method, and our own script averages over energy, so counts and shares are approximate.", "A shell's centre is the mean energy of the middle 80% of its filled states, over all its element's atoms, and its marks are the means around their 10% and 90% points. Its count includes its share of the bonds, so a formally empty shell has one too.", "r²SCAN puts Gd's filled 4f states about 3 eV too high, and its empty ones too low.", "Energies are from the valence-band top, and states are counted down to −12 eV, or −17 for Gd 5d, Si 3p and S 3p. A shell may have gaps between its marks, so its centre is a mean and needn't be a level. Weight in a distant band can pull a mark far out, and the centre too.", "The shares of the highest filled and the lowest empty state are means over any states that are degenerate with them. Those within 0.3 eV can differ, since a flatter band nearby can outweigh that state.", "The rest of the states lies in shells that aren't named, such as most elements' outer s, or in no orbital, as between the atoms. Most metals' empty p shells aren't projected on, so their neighbours' counts and shares take in part of that weight.", "The d shell of Gd is wide enough to take in part of the neighbours' states, so its weight in the filled states can be too high.", "These states are calculated without spin–orbit coupling, which would split Gd 4f.", "The remaining notes are on the crystal's structure and ground state.", "The gap in r²SCAN is typically 20 to 30% too narrow, by our tests.", "r²SCAN can choose the wrong magnetic order, or give one to a crystal that really has none."], "caution": "The crystal's structure or ground state is in some doubt; see the notes after the results.", "values": {"filled_shells": {"Gd 5d": {"electrons_per_atom": 1.8, "centre_eV": null, "lower_mark_eV": null, "upper_mark_eV": -1.6}, "Gd 4f": {"electrons_per_atom": 7.1, "centre_eV": -5.19, "lower_mark_eV": -5.3, "upper_mark_eV": -5.0}, "Ru 4d": {"electrons_per_atom": 7.0, "centre_eV": -1.62, "lower_mark_eV": -4.3, "upper_mark_eV": -0.1}, "Si 3p": {"electrons_per_atom": 2.2, "centre_eV": null, "lower_mark_eV": null, "upper_mark_eV": -3.6}, "S 3p": {"electrons_per_atom": 4.6, "centre_eV": -3.23, "lower_mark_eV": -5.5, "upper_mark_eV": -1.6}}, "shares_within_0.3_eV_of_the_valence_band_top_percent": {"Ru 4d": 63, "S 3p": 25, "Gd 5d": 7, "Gd 4f": 2, "the rest": 3}, "shares_within_0.3_eV_of_the_conduction_band_bottom_percent": {"Gd 5d": 43, "Gd 4f": 32, "Ru 4d": 8, "S 3p": 6, "Si 3p": 1, "the rest": 9}, "shares_of_the_highest_filled_state_percent": {"Ru 4d": 54, "S 3p": 35, "Gd 5d": 7, "Gd 4f": 1, "the rest": 2}, "shares_of_the_lowest_empty_state_percent": {"Gd 5d": 64, "Gd 4f": 13, "Ru 4d": 5, "S 3p": 5, "Si 3p": 2, "the rest": 11}, "other_spins_edge_below_the_valence_band_top_eV": 0.03, "other_spins_edge_above_the_conduction_band_bottom_eV": 0.1, "top_and_bottom_have_opposite_spins": false}, "structure": {"cell": {"a": 9.904, "c": 5.685}, "sites": [["Gd", "3d", 0.127, 0.3541, 0], ["Gd", "3d", 0.356, 0.2285, 0.492], ["Ru", "1a", 0, 0, 0.2731], ["Si", "1b", "1/3", "2/3", 0.4065], ["Si", "1c", "2/3", "1/3", 0.9111], ["S", "1b", "1/3", "2/3", 0.7747], ["S", "1c", "2/3", "1/3", 0.2795], ["S", "3d", 0.0849, 0.2425, 0.4988], ["S", "3d", 0.1073, 0.5837, 0.2612], ["S", "3d", 0.2405, 0.1518, 0.0371], ["S", "3d", 0.5214, 0.1071, 0.7666]], "relaxed_in": "r²SCAN", "starting_structure": "a guess, made by putting other elements into another crystal's structure, and relaxing or resizing it with learned potentials"}, "ground_state": {"method": "r²SCAN", "program": "our DFT code", "energy_above_hull_meV_per_atom": 0, "magnetic_order": "ferrimagnetic", "kind_of_order_is_decided_in_this_method": false}, "notes_on_the_results": {"notes": ["Part of Gd 5d lies far down, among the s bands, which pull its lower mark down to −12.9 eV, and can pull its centre too, which comes out at −4.43 eV, so neither is given as a value.", "Part of Si 3p lies far down, among the s bands, which pull its lower mark down to −13.5 eV, and can pull its centre too, which comes out at −7.87 eV, so neither is given as a value.", "The remaining notes are on the crystal's structure and ground state.", "The magnetic order is undecided, since the lowest states are too close to rank with confidence.", "The gap depends on the order: in r²SCAN and on the same k-points, another state, with opposed spins and no net moment, has a gap that is 0.06 eV wider."]}, "run_times": {"this_property": ["Our DFT code, r²SCAN single point with density of states (23 atoms, 45 k-points, 490-point k-mesh for the density of states, spin-polarised): 20 min on 16 vCPUs (Intel Xeon)."]}}